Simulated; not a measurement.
{"series": "The cleavage of fcc Cu, with Cr on Cu sites, 1 in 4 cells", "what_changes": "the plane", "about": "These values are gathered from the members' own records, and the series may have further members that aren't given here. A pair of members is compared in the methods that have both. The methods disagree on it if two put it in opposite orders, each by more than any stated margin, and it's otherwise too close to tell if one is within that margin. Signs are counted likewise. A percentage is null where the mean size is within the margin. Agreement between methods doesn't show that they're right.", "quantities": [{"quantity": "the change in the relaxed work of separation, in eV for each guest", "methods_and_checks": ["The work of separation is the energy to part the crystal at a cut, per unit area, and so is the sum of the two new faces' energies. The rigid one moves the two sides apart with no atom relaxed, and the traction is its slope with the opening. The relaxed work's change for each guest is the guest's energy on the new face less that in the crystal, which is the segregation energy in Rice and Wang's theory of embrittlement. A negative one weakens the crystal. The number of guests is fixed, as in a fast fracture, and every cell is neutral. r²SCAN relaxed a member in VASP 6.6.1 (a patched build), and any other functional is a single point on its structures, strained to its own lattice but for HSE06 and r²SCAN+rVV10. On the cases calculated so far, the main method missed its check against published measurements, most of them taken from abstracts or at second hand: against solutes' measured enthalpies of segregation to elements' surfaces, the sign was right in 63 of 69. The size was off by 85% (0.33 eV) at the median of 30, and typically 1.7 times the measured one, and the order was right in 87% of the pairs whose measurements differ by over 30%."], "members": [{"member": "(1 1 1)", "r2SCAN": -0.08, "PBEsol": 0.09, "RPBE": 0.11, "r2SCAN+rVV10": -0.09}, {"member": "(1 0 0)", "r2SCAN": -0.14, "PBEsol": 0.11, "RPBE": 0.1, "r2SCAN+rVV10": -0.16}], "agreement": {"margin": 0.03, "all methods": {"on_each_member's_sign": {"agree": 0, "disagree": 2}, "on_each_pair's_order": {"agree": 0, "disagree": 0, "too_close_to_tell": 1}}, "PBEsol against r2SCAN": {"on_each_member's_sign": {"agree": 0, "disagree": 2}, "on_each_pair's_order": {"agree": 0, "disagree": 0, "too_close_to_tell": 1}, "mean_difference": 0.21, "mean_absolute_difference_as_percent_of_the_mean_size": 190.9, "mean_absolute_difference_in_changes_between_members_as_percent_of_their_mean_size": 133.3}, "RPBE against r2SCAN": {"on_each_member's_sign": {"agree": 0, "disagree": 2}, "on_each_pair's_order": {"agree": 0, "disagree": 0, "too_close_to_tell": 1}, "mean_difference": 0.215, "mean_absolute_difference_as_percent_of_the_mean_size": 195.5, "mean_absolute_difference_in_changes_between_members_as_percent_of_their_mean_size": 83.3}, "r2SCAN+rVV10 against r2SCAN": {"on_each_member's_sign": {"agree": 2, "disagree": 0}, "on_each_pair's_order": {"agree": 1, "disagree": 0}, "mean_difference": -0.015, "mean_absolute_difference_as_percent_of_the_mean_size": 13.6, "mean_absolute_difference_in_changes_between_members_as_percent_of_their_mean_size": 16.7}}}, {"quantity": "the change in the peak of the rigid traction, in per cent", "methods_and_checks": ["The work of separation is the energy to part the crystal at a cut, per unit area, and so is the sum of the two new faces' energies. The rigid one moves the two sides apart with no atom relaxed, and the traction is its slope with the opening. The relaxed work's change for each guest is the guest's energy on the new face less that in the crystal, which is the segregation energy in Rice and Wang's theory of embrittlement. A negative one weakens the crystal. The number of guests is fixed, as in a fast fracture, and every cell is neutral. r²SCAN relaxed a member in VASP 6.6.1 (a patched build), and any other functional is a single point on its structures, strained to its own lattice but for HSE06 and r²SCAN+rVV10. On the cases calculated so far, the main method missed its check against published measurements, most of them taken from abstracts or at second hand: against solutes' measured enthalpies of segregation to elements' surfaces, the sign was right in 63 of 69. The size was off by 85% (0.33 eV) at the median of 30, and typically 1.7 times the measured one, and the order was right in 87% of the pairs whose measurements differ by over 30%."], "members": [{"member": "(1 1 1)", "r2SCAN": -0.8, "PBEsol": 1.7, "RPBE": 1.8, "r2SCAN+rVV10": -0.8}, {"member": "(1 0 0)", "r2SCAN": -1.8, "PBEsol": 0.8, "RPBE": 0.8, "r2SCAN+rVV10": -1.7}], "agreement": {"margin": 1.0, "all methods": {"on_each_member's_sign": {"agree": 0, "disagree": 0, "too_close_to_tell": 2}, "on_each_pair's_order": {"agree": 0, "disagree": 0, "too_close_to_tell": 1}}, "PBEsol against r2SCAN": {"on_each_member's_sign": {"agree": 0, "disagree": 0, "too_close_to_tell": 2}, "on_each_pair's_order": {"agree": 0, "disagree": 0, "too_close_to_tell": 1}, "mean_difference": 2.55, "mean_absolute_difference_as_percent_of_the_mean_size": 196.2, "mean_absolute_difference_in_changes_between_members_as_percent_of_their_mean_size": null}, "RPBE against r2SCAN": {"on_each_member's_sign": {"agree": 0, "disagree": 0, "too_close_to_tell": 2}, "on_each_pair's_order": {"agree": 0, "disagree": 0, "too_close_to_tell": 1}, "mean_difference": 2.6, "mean_absolute_difference_as_percent_of_the_mean_size": 200.0, "mean_absolute_difference_in_changes_between_members_as_percent_of_their_mean_size": null}, "r2SCAN+rVV10 against r2SCAN": {"on_each_member's_sign": {"agree": 1, "disagree": 0, "too_close_to_tell": 1}, "on_each_pair's_order": {"agree": 0, "disagree": 0, "too_close_to_tell": 1}, "mean_difference": 0.05, "mean_absolute_difference_as_percent_of_the_mean_size": 3.8, "mean_absolute_difference_in_changes_between_members_as_percent_of_their_mean_size": null}}}]}